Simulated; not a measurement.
{"material": "P6/mmm YB₂(10-10) on P-3m1 AgScSe₂(10-10)", "family": "metals on semiconductors and insulators", "design": {"substrate": "AgScSe2", "film": "YB2", "fit": 1}, "method": "One abrupt interface between two stoichiometric slabs in vacuum, at 0 K, with the film strained to the substrate. Indices are on the axes of each space group's standard setting. Each crystal was relaxed beforehand in r²SCAN+rVV10 in VASP. The learned potential PET-MAD ranked its faces and endings, and with D3 chose the arrangement, and but for magnetic metals and some other magnets set the film's thinning and inner displacements and each slab's far face, which DFT holds as they are. r²SCAN+rVV10 in our DFT code (PAW, 480 eV, dipole correction) relaxed up to 6 Å on each side of the interface, and the same atoms of each slab alone, for up to three pairs of endings. The values are those of the pair with the highest work of separation less the cost of its two cuts, which is the potential's less what the bare slabs gain in DFT. Band edges are those of the unstrained bulk crystals in HSE06, plus any spin–orbit shift from r²SCAN in VASP, lined up by the atoms' potentials in each slab's middle, and followed to the interface along any field there.", "check_against_measurements": {"summary": "The barriers were compared with published measurements on 249 pairs, whatever face was measured and with a pair's two barriers related by its measured gap, and were 0.45 eV off for electrons and 0.53 for holes (root mean square), with the largest misses on wide gaps. Their differences between two substrates under one metal beat predicting none, though for electrons only narrowly without the gaps of over 5 eV, but those between two metals on one substrate didn't: they were 0.44 eV off against 0.38, though 70% of those measured at 0.2 eV or more had the right sign. The works were compared with those of 62 pairs, mostly from liquid drops on ceramics or glass and then raised by 28% (the median by which the solid metals' calculated surface energies exceed their liquids' measured surface tensions), and were 0.76 J/m² too high on average, most of all on nitrides, SiC and diamond, and their differences were worse than predicting none (1.04 against 0.54 J/m²). The dipole is unchecked. Where two metals' barriers were calculated to differ by 0.65 eV or more, the measured difference was typically a third of that, so a ranking of metals is the calculation's, and may not hold in real contacts. The 25 electron barriers that were calculated at 0.6 eV or less, with 1.5 eV or more for holes, were 0.5 eV too low on average. About a fifth of the library was added after this comparison: most of its magnets, ordered alloys and semimetals, every crystal of over 24 atoms, and those with Pr, Nd or a noble gas. Eleven electron barriers with those metals, seven of them Cr's, were then 0.77 eV off, or 0.43 without Cr on BN, which was 2.2 eV too low. Three more were stopped unfinished.", "properties": {"electron barrier": {"bar": "missed, with an error in a change of substrate of 0.63 eV, against a bar of 0.40 and 1.31 for predicting no change", "least_change_taken_as_resolved": "0.65 eV"}, "hole barrier": {"bar": "missed, with an error in a change of substrate of 0.80 eV, against a bar of 0.40 and 1.71 for predicting no change", "least_change_taken_as_resolved": "0.8 eV"}}, "failed": {"a barrier's change between two metals on one substrate": "an error of 0.44 eV, against a bar of 0.40 and 0.38 for predicting no change", "work of separation": "an error in a change of 1.04 J/m², against a bar of 0.45 and 0.54 for predicting no change"}}, "known_limit": "Against measurements of liquid metals on crystals with a gap, this method's works of separation did worse than predicting no change. They are those of ideal, clean faces, and can be many times the measured ones, above all on diamond, SiC and nitrides.", "warnings": ["Nothing tests how far the two crystals would react in time, or whether this interface could be grown. Other faces, endings or oxygen contents can give very different values."], "caution": "Some of these results are doubtful; see the notes after them.", "substrate": {"formula": "AgScSe2", "space_group": "P-3m1", "lattice_lengths_A": [3.885, 3.885, 6.591], "face": "(10-10)", "cells_in_the_ending": 1, "outer_planes_before_relaxing": "Se, AgSc at 1.1 Å, Se at 2.2 Å", "on_the_relaxed_bare_face": "each element's outermost atom lies at a depth of 0.0 Å for Se, 1.5 Å for Sc and 1.7 Å for Ag", "hse06_gap_eV": 1.35, "r2scan_rvv10_gap_without_spin_orbit_coupling_eV": 0.91, "spin_orbit_coupling_included": true, "bare_ionisation_energy_eV": 6.17, "bare_electron_affinity_eV": 4.82}, "film": {"formula": "YB2", "space_group": "P6/mmm", "lattice_lengths_A": [3.296, 3.296, 3.86], "face": "(10-10)", "cells_in_the_ending": 1, "outer_planes_before_relaxing": "B, B at 1.0 Å, Y at 1.9 Å, B at 2.9 Å", "on_the_relaxed_bare_face": "each element's outermost atom lies at a depth of 0.0 Å for B and 1.5 Å for Y", "note": "The lattice lengths are the unstrained crystal's, and the bare levels the strained film's.", "bare_work_function_eV": 4.96}, "fit": "2 cells of YB₂(10-10) on 1 of AgScSe₂(10-10), with [0001] along [1-210], in 25.6 Å² and 58 atoms; the film is strained by +0.7% and +0.0% in the plane and +0.0% along its normal", "values": {"electron_barrier_eV": 1.12, "hole_barrier_eV": 0.23, "work_of_separation_J_per_m2": 1.79, "shortest_distance_across_A": 1.99, "interface_dipole_eV": -0.99}, "standard_errors": {"work_of_separation_J_per_m2": 0.02, "electron_barrier_eV": 0.26, "hole_barrier_eV": 0.26, "interface_dipole_eV": 0.77, "shortest_distance_across_A": 0.4}, "definitions": {"electron_barrier_eV": "The substrate's conduction edge less the Fermi level.", "hole_barrier_eV": "The Fermi level less the substrate's valence edge.", "work_of_separation_J_per_m2": "The energy to part the interface into two relaxed slabs, with the film still strained.", "shortest_distance_across_A": "The shortest distance between an atom of the substrate and one of the film.", "interface_dipole_eV": "How far joining raises the film's levels against the substrate's, from where a common vacuum level puts them.", "standard_errors": "Rough allowances for tied endings, a field in a slab, charge in r²SCAN's bands or a semimetal's gap on the k-mesh. They aren't statistical, and leave out the method's own error."}, "search": ["the learned potential PET-MAD, with D3's dispersion, relaxed 30 placings of 3 pairs of endings, and has a work of separation of 2.23 J/m² for this one", "AgScSe₂ ends, before relaxing and in one cell of its face, in Se, AgSc at 1.1 Å, Se at 2.2 Å", "YB₂ ends, before relaxing and in one cell of its face, in B, B at 1.0 Å, Y at 1.9 Å, B at 2.9 Å"], "other_endings": ["in the same DFT with YB₂ ending in Y, B at 1.0 Å, B at 1.9 Å, Y at 2.9 Å, which ranks 0.03 J/m² behind: electron barrier 0.61 eV, hole barrier 0.74 eV, dipole −2.52 eV and work of separation 1.76 J/m², with a bare work function of 2.90 eV for YB₂ and Y–Se nearest across (its joined cell's furthest atom, of Ag, moved 1.75 Å; less sure, for a rearranged joined cell and a rearranged bare slab)", "in the same DFT with YB₂ ending in B, Y at 1.0 Å, B at 1.9 Å, B at 2.9 Å, which ranks 0.14 J/m² behind: electron barrier 0.94 eV, hole barrier 0.41 eV, dipole −1.25 eV and work of separation 1.87 J/m², with a bare work function of 4.51 eV for YB₂ and B–Se nearest across (its joined cell's furthest atom, of Ag, moved 0.75 Å; less sure, for a rearranged bare slab)", "another pair of endings ties with the first, in this ranking or in the potential's alone, so its values could have come first"], "bonding": "shortest distance across 1.99 Å (B–Se, the film's atom first); contacts within 1.17 times their covalent radii and 0.7 Å of both atoms' shortest: B–Se 3.9 per nm² at 1.99 Å, B–Ag 11.7 per nm² at 2.29–2.62 Å, B–Sc 3.9 per nm² at 2.74 Å, Y–Ag 3.9 per nm² at 2.88 Å", "structure": {"cell_A": [[3.885, 0.0, 0.0], [0.0, 6.591, 0.0], [0.0, 0.0, 50.4]], "symbols": "Se Ag Sc Se Se Ag Sc Se Se Ag Sc Se Se Ag Sc Se Se Ag Sc Se Se Ag Sc Se Se Ag Sc Se Y B B Y B B Y B B Y B B Y B B Y B B Y B B Y B B Y B B Y B B", "substrate_atoms": 28, "positions_from_the_learned_potential_A": [[1.94, 1.6, 6.89], [3.88, 6.53, 8.13], [3.88, 2.93, 8.08], [1.94, 4.68, 8.99], [3.88, 1.69, 10.37], [1.94, 6.48, 11.31], [1.94, 3.29, 11.37], [0.0, 4.83, 12.48], [1.94, 1.76, 13.61], [0.0, 0.0, 14.73], [0.0, 3.3, 14.73], [1.94, 4.83, 15.85], [0.0, 1.76, 16.97], [1.94, 0.0, 18.09], [1.94, 3.3, 18.09], [3.89, 4.83, 19.21], [1.94, 1.76, 20.34], [0.0, 0.0, 21.46], [0.0, 3.3, 21.46], [1.94, 4.83, 22.58], [0.0, 1.76, 23.7], [1.92, 6.53, 24.92], [1.95, 3.33, 24.81], [3.88, 4.78, 25.98], [1.95, 1.78, 26.99], [2.51, 0.87, 29.35], [0.04, 3.16, 28.28], [1.88, 4.99, 28.83], [2.46, 5.03, 43.51], [0.52, 0.08, 42.42], [0.52, 5.03, 41.56], [2.46, 3.38, 40.61], [0.52, 5.03, 39.61], [0.52, 3.38, 38.69], [2.46, 5.03, 37.74], [0.52, 0.08, 36.79], [0.52, 5.03, 35.84], [2.46, 3.39, 34.88], [0.53, 5.03, 33.93], [0.51, 3.39, 33.01], [2.52, 5.03, 31.93], [0.52, 0.09, 31.15], [0.62, 4.93, 30.36], [2.46, 1.73, 43.51], [0.52, 3.38, 42.42], [0.52, 1.73, 41.56], [2.46, 0.08, 40.61], [0.52, 1.73, 39.61], [0.52, 0.08, 38.69], [2.46, 1.73, 37.74], [0.52, 3.38, 36.79], [0.52, 1.73, 35.84], [2.46, 0.08, 34.88], [0.52, 1.73, 33.96], [0.52, 0.07, 33.01], [2.45, 1.76, 32.07], [0.5, 3.33, 31.13], [0.51, 1.71, 30.42]], "relaxed_positions_A": [[1.94, 1.6, 6.89], [3.88, 6.53, 8.13], [3.88, 2.93, 8.08], [1.94, 4.68, 8.99], [3.88, 1.69, 10.37], [1.94, 6.48, 11.31], [1.94, 3.29, 11.37], [0.0, 4.83, 12.48], [1.94, 1.76, 13.61], [0.0, 0.0, 14.73], [0.0, 3.3, 14.73], [1.94, 4.83, 15.85], [0.0, 1.76, 16.97], [1.94, 0.0, 18.09], [1.94, 3.3, 18.09], [3.89, 4.83, 19.21], [1.94, 1.76, 20.34], [0.0, 0.0, 21.46], [0.0, 3.3, 21.46], [1.94, 4.83, 22.58], [0.0, 1.76, 23.7], [1.93, 6.55, 24.91], [1.95, 3.32, 24.79], [3.87, 4.79, 25.96], [1.94, 1.76, 27.02], [2.6, 0.84, 29.37], [0.01, 3.19, 28.2], [1.86, 5.01, 28.81], [2.45, 5.05, 43.5], [0.5, 0.1, 42.41], [0.5, 5.05, 41.55], [2.45, 3.4, 40.6], [0.51, 5.05, 39.6], [0.51, 3.4, 38.67], [2.45, 5.05, 37.73], [0.51, 0.1, 36.77], [0.51, 5.05, 35.82], [2.44, 3.4, 34.88], [0.51, 5.04, 33.92], [0.49, 3.41, 33.03], [2.53, 5.05, 31.88], [0.51, 0.12, 31.14], [0.62, 4.93, 30.35], [2.45, 1.75, 43.5], [0.5, 3.4, 42.41], [0.5, 1.75, 41.55], [2.45, 0.1, 40.6], [0.51, 1.75, 39.6], [0.51, 0.1, 38.67], [2.45, 1.75, 37.73], [0.51, 3.4, 36.77], [0.51, 1.75, 35.82], [2.44, 0.1, 34.88], [0.5, 1.75, 33.95], [0.5, 0.1, 33.02], [2.44, 1.78, 32.08], [0.51, 3.34, 31.12], [0.52, 1.73, 30.46]], "largest_force_eV_per_A": 0.036}, "notes_on_the_results": {"warnings": ["The joined cell has rearranged, moving an atom of Ag in AgScSe₂ by 1.9 Å, and another search could end elsewhere.", "The crystals have begun to react or mix, and the values include that. These atoms have lost at least half of their shortest bonds to their own crystal, and are bonded to the other: 1 Ag of AgScSe₂ (from Se to B).", "Alone, the slab of AgScSe₂ has rearranged, moving an atom of Ag by 2.0 Å. Its bare levels are that slab's, and the work is measured against it."]}, "run_times": ["structure search with the learned potential PET-MAD and D3 (58 atoms): 108 s on 16 vCPUs (AMD EPYC).", "r²SCAN+rVV10 potentials and edges of a bulk crystal in our DFT code (4 atoms): 3 s on 16 vCPUs (AMD EPYC).", "HSE06 band edges of a bulk crystal in our DFT code (4 atoms): 14 s on 16 vCPUs (AMD EPYC).", "r²SCAN+rVV10 relaxation of a slab in our DFT code, 7 runs (28 to 58 atoms): 28 to 216 s each on 16 vCPUs (AMD EPYC, Intel Xeon).", "r²SCAN+rVV10 single point of a slab in our DFT code, 7 runs (28 to 58 atoms): 25 to 206 s each on 16 vCPUs (Intel Xeon)."]}